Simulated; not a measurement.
{"film": "amorphous In–Ga oxide (In:Ga = 1:1)", "defect": "one added F", "series": "Added F atoms in amorphous In–Ga oxide (In:Ga = 1:1), from site to site", "method": "Plane-wave PAW DFT in our DFT code, at the one k-point (¼, ¼, ¼) and at the film's own fixed lattice. r²SCAN found the structures, with the middle of a smooth cutoff at 330 eV in the searches and then at 540 eV. HSE06, DD-PBE0 and HISS are single points at those structures, at 510 eV. DD-PBE0 has 1/ε∞ = 0.275 of exact exchange, by the film's calculated ε∞, and HISS is a double range-separated hybrid. An even number of electrons was relaxed without spin, and then tested for a lower magnetic state in r²SCAN, but not in the hybrids. \"HSE06, relaxed\" is no single point, but has each structure converged again in HSE06. At each charge DFT relaxed starting structures about the site. Where a first round of those gave a form of the wanted sort, with an even number of electrons, a learned potential proposed more. The lowest form of that sort was taken, which needn't be the lowest in the cell. Where hops were searched, it then settled, step by step, into any lower minimum that it reaches with its charge kept, either over less than 0.2 eV or, if that minimum is no hop away, by a way no higher than its lowest hop. The film wasn't annealed about it. Only the ion F⁻ was searched, between the film's atoms or in the place of an O that it pushes out. The first starts lay within about 3.5 Å of the chosen O, and were followed wherever they relaxed to. A hop moves the defect by over 1.5 Å, or changes which anions are bonded to each other. It keeps its charge all the way, and in r²SCAN has a barrier back of at least 0.15 eV. Ways on which the charge leaves for a band weren't aimed at, and don't count. A move of under 2.5 Å counts only if the ion both loses a metal and gains one. Changing places with an O was hardly searched. A hop may only cross the void that it's in, and leaving that can take several times as much, so the lowest doesn't show how mobile it is. A hop's barrier is r²SCAN's highest saddle over the start, with no zero-point energy or correction for images. Where it has several, those within 0.1 eV of that one were tested too, and some lower ones, as where its prefactor is large. Its rate adds the waiting time over any of them that lengthens the wait by a quarter or more in some method. An untested one may still be the slowest. A rate is along that one way, and counts no time in any minimum but the start. A hop's end may fall further. A single hop may be undone, so these aren't the activation energies of diffusion. Climbing-image nudged elastic bands (NEBs) ran towards the likeliest neighbouring minima. A saddle was sought at each hump, and any that converged was relaxed down both sides, until saddles, or NEBs with no hump, joined the two ends, or a few rounds had run. The lowest hops found are given, with each sort of end in turn. Rates are from harmonic transition-state theory with quantum modes and no thermal expansion, times Skodje and Truhlar's tunnelling factor for a parabolic barrier. A prefactor is one saddle's rate divided by exp(−barrier/kT), so it includes the zero-point energy, which the barrier leaves out. Every method's rate has r²SCAN's prefactor, in which any other mode within 15 cm⁻¹ of zero counts as 15. The modes are the whole cell's, at the lower cutoff. Structures and charges are r²SCAN's. A way that was still unjoined after a few rounds of NEBs was dropped, unless those put it under every joined hop, in which case more were run. In, Ga and Zn count as bonded to O, F or N within 2.65, 2.35 and 2.5 Å, and to Cl within 0.35 more. Two anions are bonded within 2.1 Å, or 2.3 with Cl. A metal's count of O leaves out an added O₂. Its bond to O is broken or made if it passes that length by 0.15 Å on both sides.", "film's_making": "The film is modelled by 8 cubic, periodic and stoichiometric cells of 180 atoms, with no surface and no hydrogen of their own. A learned potential cooled each from a melt, at 10 K/ps from 1,900 to 700 K, at no pressure. r²SCAN relaxed the cells to zero pressure, though a cube keeps a shear stress of about 1 GPa, and aged them: it put a vacancy (neutral, and +2) or a proton at each O, or a hydride beside each metal atom, relaxed, undid that and relaxed again, and kept any form that was over 0.04 eV lower with no O–O or metal–metal bond. A wider search can still find lower ones. A sputtered or ALD film isn't made so, and its structure may differ.", "known_errors": "At 14 sites of seven such defects in two compositions, r²SCAN's search was repeated with about twice the starts and paths. Two, of F and Cl in an O's place, found lower starts and hadn't ended. Of the others' 14 lowest barriers, eight stayed within 0.05 eV, and six fell, by 3 to 23%, so a lower hop is often missed. Converged again in cells four times as large, in r²SCAN at the lower cutoff, 13 barriers moved by 0.06 eV (root mean square; 4% of their mean), and one of them by about 20%. Another, which moves 26 atoms, didn't converge there. At the same structures, 94 r²SCAN barriers, none of them O₂'s, differed in VASP by 0.05 eV (root mean square; 4% of their mean), and the oxide ion's by 9%. Against the RPA at the same structures, 131 barriers of F, Cl, N₂ and the oxide ion differed by 8% in r²SCAN, 4% in HSE06, 5% in DD-PBE0 and 14% in HISS (root mean squares, over their mean of 1.3 eV). These defects' prefactors weren't tested, and nor was the harmonic approximation.", "lab_check": "We know of no measured barrier or rate that is surely this defect's, so these values are unchecked.", "cell": {"atoms": "In36 Ga36 O108", "side_Å": 13.23, "film's_density_g/cm³": 6.02}, "site": "cell 6, site 76, an O that was chosen at random, apart from its cell's others", "charges": [{"charge": "−1", "start": {"it_is": "a fluoride ion", "its_anions": [{"atom": "F", "its_metals_(and_how_many_O_each_has)": "Ga at 1.99 Å (5 O), In at 2.11 Å (4 O)", "Bader_charge_e": -0.79}]}, "search": "21 relaxations at neighbouring places, 24 NEBs and 24 saddles, some of which may be the same", "hops": [{"hop": "F moves to another place", "its_move_Å": 3.01, "its_metals": {"kept": "In", "lost": "Ga", "gained": "InGa"}, "saddles_on_the_way": 1, "film's_change": {"furthest_move": "F by 3.01 Å", "move_over_0.5_Å": "1 F, 3 O and 1 In", "bonds_broken": "2 In–O", "bonds_made": "1 In–O and 1 Ga–O"}, "saddle": {"its_unstable_mode_moves_most": "F", "its_anions": [{"atom": "F", "its_metals_(and_how_many_O_each_has)": "In at 2.13 Å (4 O), In at 2.53 Å (5 O)", "Bader_charge_e": -0.8}], "atoms_within_3.5_Å_of_the_moving_F_xyz": "F 0.00 0.00 0.00; In -1.98 -0.36 0.70; O 2.10 0.44 1.24; In 2.07 -1.42 0.31; O -2.05 -0.78 -1.28; O 0.50 -2.48 -0.45; O 0.07 2.57 -0.16; Ga 1.74 1.94 0.21; In 0.03 1.60 -2.19; O 0.61 -0.33 -2.90; In -0.51 -1.95 -2.20; O -2.20 1.56 1.46; O 2.17 1.80 -1.62; O -1.57 -2.51 1.62", "imaginary_wavenumber_cm⁻¹": 87}, "end": {"it_is": "a fluoride ion", "its_anions": [{"atom": "F", "its_metals_(and_how_many_O_each_has)": "In at 2.12 Å (5 O), Ga at 2.22 Å (4 O), In at 2.42 Å (4 O)", "Bader_charge_e": -0.81}]}, "end_over_the_start_eV": {"r²SCAN": 0.61, "HSE06": 0.7, "DD-PBE0": 0.7, "HISS": 0.75, "HSE06, relaxed": 0.7}, "barrier_eV": {"r²SCAN": 1.13, "HSE06": 1.15, "DD-PBE0": 1.15, "HISS": 1.16, "HSE06, relaxed": 1.15}, "barrier's_range_across_methods": {"eV": 0.03, "percent_of_their_mean": 2}, "zero-point_change_eV": 0.01, "rates": {"100 °C": {"prefactor_THz": 2.0, "log10_of_the_rate_per_second": {"r²SCAN": -3.0, "HSE06": -3.3, "DD-PBE0": -3.2, "HISS": -3.4, "HSE06, relaxed": -3.2}, "range_in_decades": 0.4}, "250 °C": {"prefactor_THz": 2.2, "log10_of_the_rate_per_second": {"r²SCAN": 1.4, "HSE06": 1.2, "DD-PBE0": 1.3, "HISS": 1.2, "HSE06, relaxed": 1.3}, "range_in_decades": 0.3}, "400 °C": {"prefactor_THz": 2.3, "log10_of_the_rate_per_second": {"r²SCAN": 3.9, "HSE06": 3.7, "DD-PBE0": 3.7, "HISS": 3.7, "HSE06, relaxed": 3.7}, "range_in_decades": 0.2}}}, {"hop": "F moves to another place", "its_move_Å": 4.02, "its_metals": {"kept": "In", "lost": "Ga", "gained": "In3"}, "saddles_on_the_way": 1, "film's_change": {"furthest_move": "F by 4.02 Å", "move_over_0.5_Å": "1 F, 1 In and 1 O", "bonds_broken": "2 In–O", "bonds_made": "2 In–O and 1 Ga–O"}, "saddle": {"its_unstable_mode_moves_most": "F", "its_anions": [{"atom": "F", "its_metals_(and_how_many_O_each_has)": "In at 2.15 Å (6 O), In at 2.26 Å (6 O), In at 2.28 Å (4 O)", "Bader_charge_e": -0.8}], "atoms_within_3.5_Å_of_the_moving_F_xyz": "F 0.00 0.00 0.00; In 0.32 2.07 0.49; In -2.00 -0.83 0.64; In 0.05 -0.22 -2.27; O -0.91 -1.80 -1.24; O 0.55 1.65 -1.65; O -1.08 0.70 2.09; O -0.52 -1.96 1.49; O 1.68 1.21 1.75; In 0.69 -0.45 2.67; Ga -0.11 -3.14 0.05; O -3.36 0.32 -0.48; O 2.58 -1.20 1.97", "imaginary_wavenumber_cm⁻¹": 88}, "end": {"it_is": "a fluoride ion", "its_anions": [{"atom": "F", "its_metals_(and_how_many_O_each_has)": "In at 2.17 Å (6 O), In at 2.21 Å (6 O), In at 2.24 Å (5 O), In at 2.37 Å (4 O)", "Bader_charge_e": -0.8}]}, "end_over_the_start_eV": {"r²SCAN": 0.25, "HSE06": 0.23, "DD-PBE0": 0.19, "HISS": 0.06, "HSE06, relaxed": 0.23}, "barrier_eV": {"r²SCAN": 1.15, "HSE06": 1.13, "DD-PBE0": 1.09, "HISS": 1.01, "HSE06, relaxed": 1.12}, "barrier's_range_across_methods": {"eV": 0.14, "percent_of_their_mean": 12}, "zero-point_change_eV": 0.06, "rates": {"100 °C": {"prefactor_THz": 0.16, "log10_of_the_rate_per_second": {"r²SCAN": -4.3, "HSE06": -4.0, "DD-PBE0": -3.5, "HISS": -2.5, "HSE06, relaxed": -4.0}, "range_in_decades": 1.9}, "250 °C": {"prefactor_THz": 0.22, "log10_of_the_rate_per_second": {"r²SCAN": 0.3, "HSE06": 0.5, "DD-PBE0": 0.8, "HISS": 1.6, "HSE06, relaxed": 0.5}, "range_in_decades": 1.3}, "400 °C": {"prefactor_THz": 0.25, "log10_of_the_rate_per_second": {"r²SCAN": 2.8, "HSE06": 3.0, "DD-PBE0": 3.2, "HISS": 3.8, "HSE06, relaxed": 3.0}, "range_in_decades": 1.0}}}], "barriers_of_the_other_hops_that_were_found,_in_r²SCAN_at_the_lower_cutoff_eV": [1.17, 1.48, 2.37], "notes": ["r²SCAN's search also met a minimum 0.28 eV under the start, with the defect 5.0 Å away and 3 of the atoms moved by over 0.5 Å."]}], "note_on_the_runs": "A run of rough relaxations has up to four, with the time of all and the steps of the longest.", "run_times": ["rough r²SCAN relaxations of a search, in our DFT code, 6 runs (181 atoms): 128 to 1,901 s each on 4 vCPUs (AMD EPYC, Intel Xeon).", "rough r²SCAN bands, with their saddles and descents, in our DFT code, 24 runs (181 atoms): 747 to 6,864 s each on 4 vCPUs (AMD EPYC, Intel Xeon).", "r²SCAN saddle search and single point, in our DFT code, 2 runs (181 atoms): 277 to 412 s each on 8 vCPUs (AMD EPYC, Intel Xeon).", "single points in HSE06, DD-PBE0, HISS, with the search for lower states, in our DFT code, 2 runs (181 atoms): 41 to 49 s each on one H100.", "HSE06 saddle search and single point, in our DFT code (181 atoms): 35 s on one H100.", "r²SCAN relaxation and single point, in our DFT code, 2 runs (181 atoms): 401 to 442 s each on 8 vCPUs (Intel Xeon).", "single points in HSE06, DD-PBE0, HISS, with the search for lower states, in our DFT code, 2 runs (181 atoms): 1,633 to 2,538 s each on 16 vCPUs (Intel Xeon).", "HSE06 relaxation and single point, in our DFT code, 2 runs (181 atoms): 484 to 583 s each on 16 vCPUs (AMD EPYC).", "the whole cell's rough r²SCAN force constants, by finite differences, in our DFT code, 3 runs (181 atoms): 271 to 291 s each on one H100.", "HSE06 saddle search and single point, in our DFT code (181 atoms): 1,951 s on 16 vCPUs (Intel Xeon)."]}